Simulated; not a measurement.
{"material": "P6/mmm ZrB₂(10-11) on P-3m1 MgAl₂C₂(0001)", "family": "metals on semiconductors and insulators", "design": {"substrate": "MgAl2C2", "film": "ZrB2", "fit": 1}, "method": "One abrupt interface between two stoichiometric slabs in vacuum, at 0 K, with the film strained to the substrate. Indices are on the axes of each space group's standard setting. Each crystal was relaxed beforehand in r²SCAN+rVV10 in VASP. The learned potential PET-MAD ranked its faces and endings, and with D3 chose the arrangement, and but for magnetic metals and some other magnets set the film's thinning and inner displacements and each slab's far face, which DFT holds as they are. r²SCAN+rVV10 in our DFT code (PAW, 480 eV, dipole correction) relaxed up to 6 Å on each side of the interface, and the same atoms of each slab alone, for up to three pairs of endings. The values are those of the pair with the highest work of separation less the cost of its two cuts, which is the potential's less what the bare slabs gain in DFT. Band edges are those of the unstrained bulk crystals in HSE06, plus any spin–orbit shift from r²SCAN in VASP, lined up by the atoms' potentials in each slab's middle, and followed to the interface along any field there.", "check_against_measurements": {"summary": "The barriers were compared with published measurements on 249 pairs, whatever face was measured and with a pair's two barriers related by its measured gap, and were 0.45 eV off for electrons and 0.53 for holes (root mean square), with the largest misses on wide gaps. Their differences between two substrates under one metal beat predicting none, though for electrons only narrowly without the gaps of over 5 eV, but those between two metals on one substrate didn't: they were 0.44 eV off against 0.38, though 70% of those measured at 0.2 eV or more had the right sign. The works were compared with those of 62 pairs, mostly from liquid drops on ceramics or glass and then raised by 28% (the median by which the solid metals' calculated surface energies exceed their liquids' measured surface tensions), and were 0.76 J/m² too high on average, most of all on nitrides, SiC and diamond, and their differences were worse than predicting none (1.04 against 0.54 J/m²). The dipole is unchecked. Where two metals' barriers were calculated to differ by 0.65 eV or more, the measured difference was typically a third of that, so a ranking of metals is the calculation's, and may not hold in real contacts. The 25 electron barriers that were calculated at 0.6 eV or less, with 1.5 eV or more for holes, were 0.5 eV too low on average. About a fifth of the library was added after this comparison: most of its magnets, ordered alloys and semimetals, every crystal of over 24 atoms, and those with Pr, Nd or a noble gas. Eleven electron barriers with those metals, seven of them Cr's, were then 0.77 eV off, or 0.43 without Cr on BN, which was 2.2 eV too low. Three more were stopped unfinished.", "properties": {"electron barrier": {"bar": "missed, with an error in a change of substrate of 0.63 eV, against a bar of 0.40 and 1.31 for predicting no change", "least_change_taken_as_resolved": "0.65 eV"}, "hole barrier": {"bar": "missed, with an error in a change of substrate of 0.80 eV, against a bar of 0.40 and 1.71 for predicting no change", "least_change_taken_as_resolved": "0.8 eV"}}, "failed": {"a barrier's change between two metals on one substrate": "an error of 0.44 eV, against a bar of 0.40 and 0.38 for predicting no change", "work of separation": "an error in a change of 1.04 J/m², against a bar of 0.45 and 0.54 for predicting no change"}}, "known_limit": "Against measurements of liquid metals on crystals with a gap, this method's works of separation did worse than predicting no change. They are those of ideal, clean faces, and can be many times the measured ones, above all on diamond, SiC and nitrides.", "warnings": ["Nothing tests how far the two crystals would react in time, or whether this interface could be grown. Other faces, endings or oxygen contents can give very different values."], "substrate": {"formula": "MgAl2C2", "space_group": "P-3m1", "lattice_lengths_A": [3.366, 3.366, 5.76], "face": "(0001)", "cells_in_the_ending": 1, "outer_planes_before_relaxing": "Al, C at 0.5 Å, Mg at 2.0 Å", "on_the_relaxed_bare_face": "each element's outermost atom lies at a depth of 0.0 Å for Al, 0.4 Å for C and 2.0 Å for Mg", "hse06_gap_eV": 2.53, "r2scan_rvv10_gap_without_spin_orbit_coupling_eV": 2.13, "spin_orbit_coupling_included": false, "bare_ionisation_energy_eV": 4.26, "bare_electron_affinity_eV": 1.74}, "film": {"formula": "ZrB2", "space_group": "P6/mmm", "lattice_lengths_A": [3.165, 3.165, 3.547], "face": "(10-11)", "cells_in_the_ending": 1, "outer_planes_before_relaxing": "B, Zr at 0.4 Å, B at 0.7 Å, B at 2.2 Å", "on_the_relaxed_bare_face": "each element's outermost atom lies at a depth of 0.0 Å for B and 0.2 Å for Zr", "note": "The lattice lengths are the unstrained crystal's, and the bare levels the strained film's.", "bare_work_function_eV": 4.07}, "fit": "5 cells of ZrB₂(10-11) on 7 of MgAl₂C₂(0001), with [4-51-3] along [5-4-10], in 68.7 Å² and 230 atoms; the film is strained by −0.7% and −2.5% in the plane and +0.4% along its normal", "values": {"electron_barrier_eV": 1.99, "hole_barrier_eV": 0.53, "work_of_separation_J_per_m2": 1.91, "shortest_distance_across_A": 2.22, "interface_dipole_eV": 0.34}, "standard_errors": {}, "definitions": {"electron_barrier_eV": "The substrate's conduction edge less the Fermi level.", "hole_barrier_eV": "The Fermi level less the substrate's valence edge.", "work_of_separation_J_per_m2": "The energy to part the interface into two relaxed slabs, with the film still strained.", "shortest_distance_across_A": "The shortest distance between an atom of the substrate and one of the film.", "interface_dipole_eV": "How far joining raises the film's levels against the substrate's, from where a common vacuum level puts them."}, "search": ["the learned potential PET-MAD, with D3's dispersion, relaxed 32 placings, and has a work of separation of 2.34 J/m² for this one", "MgAl₂C₂ ends, before relaxing and in one cell of its face, in Al, C at 0.5 Å, Mg at 2.0 Å", "ZrB₂ ends, before relaxing and in one cell of its face, in B, Zr at 0.4 Å, B at 0.7 Å, B at 2.2 Å"], "other_endings": [], "bonding": "shortest distance across 2.22 Å (B–Al, the film's atom first); contacts within 1.17 times their covalent radii and 0.7 Å of both atoms' shortest: B–Al 4.4 per nm² at 2.22–2.32 Å, Zr–C 4.4 per nm² at 2.41–2.68 Å, Zr–Al 11.6 per nm² at 2.86–3.07 Å", "structure": {"cell_A": [[-1.683, 8.746, 0.0], [-6.732, -5.83, 0.0], [0.0, 0.0, 48.0]], "symbols": "Al C Mg C Al Al C Mg C Al Al C Mg C Al Al C Mg C Al Al C Mg C Al Al C Mg C Al Al C Mg C Al Al C Mg C Al Al C Mg C Al Al C Mg C Al Al C Mg C Al Al C Mg C Al Al C Mg C Al Al C Mg C Al Al C Mg C Al Al C Mg C Al Al C Mg C Al Al C Mg C Al Al C Mg C Al Al C Mg C Al Al C Mg C Al Al C Mg C Al Al C Mg C Al Al C Mg C Al Al C Mg C Al Al C Mg C Al Al C Mg C Al Al C Mg C Al B Zr B B Zr B B Zr B B Zr B B Zr B B Zr B B Zr B B Zr B B Zr B B Zr B B Zr B B Zr B B Zr B B Zr B B Zr B B Zr B B Zr B B Zr B B Zr B B Zr B B Zr B B Zr B B Zr B B Zr B B Zr B B Zr B B Zr B B Zr B B Zr B B Zr B", "substrate_atoms": 140, "positions_from_the_learned_potential_A": [[-3.37, -1.94, 6.6], [-5.05, -0.97, 7.03], [-5.05, -2.91, 8.62], [-3.37, -1.94, 10.17], [-5.05, -0.97, 10.63], [-3.37, -1.94, 12.36], [-5.05, -0.97, 12.83], [-5.05, -2.92, 14.38], [-3.37, -1.94, 15.94], [-5.05, -0.97, 16.4], [-3.37, -1.94, 18.12], [-5.05, -0.97, 18.59], [-5.05, -2.92, 20.14], [-3.37, -1.94, 21.7], [-5.05, -0.97, 22.16], [-3.38, -1.95, 23.92], [-5.04, -0.96, 24.29], [-5.05, -2.93, 26.06], [-3.45, -1.97, 27.7], [-5.19, -0.84, 27.93], [-5.05, 0.98, 6.6], [-6.73, 1.95, 7.03], [-6.73, 0.0, 8.62], [-5.05, 0.97, 10.17], [-6.73, 1.94, 10.63], [-5.05, 0.97, 12.36], [-6.73, 1.94, 12.83], [-6.73, 0.0, 14.38], [-5.05, 0.97, 15.94], [-6.73, 1.94, 16.4], [-5.05, 0.97, 18.12], [-6.73, 1.94, 18.59], [-6.73, 0.0, 20.14], [-5.05, 0.97, 21.7], [-6.73, 1.94, 22.16], [-5.02, 0.98, 23.9], [-6.73, 1.94, 24.33], [-6.67, 0.01, 25.82], [-5.01, 1.0, 27.17], [-6.57, 1.84, 28.03], [-1.68, 0.98, 6.6], [-3.37, 1.95, 7.03], [-3.37, 0.0, 8.62], [-1.68, 0.97, 10.17], [-3.37, 1.94, 10.63], [-1.68, 0.97, 12.36], [-3.37, 1.94, 12.83], [-3.37, 0.0, 14.38], [-1.68, 0.97, 15.94], [-3.37, 1.94, 16.4], [-1.68, 0.97, 18.12], [-3.37, 1.94, 18.59], [-3.37, 0.0, 20.14], [-1.68, 0.97, 21.7], [-3.37, 1.94, 22.16], [-1.68, 0.95, 23.92], [-3.35, 1.96, 24.3], [-3.35, 0.0, 25.97], [-1.75, 0.96, 27.46], [-3.44, 2.04, 27.83], [-3.37, 3.89, 6.6], [-5.05, 4.86, 7.03], [-5.05, 2.92, 8.62], [-3.37, 3.89, 10.17], [-5.05, 4.86, 10.63], [-3.37, 3.89, 12.36], [-5.05, 4.86, 12.83], [-5.05, 2.92, 14.38], [-3.37, 3.89, 15.94], [-5.05, 4.86, 16.4], [-3.37, 3.89, 18.12], [-5.05, 4.86, 18.59], [-5.05, 2.92, 20.14], [-3.37, 3.89, 21.7], [-5.05, 4.86, 22.16], [-3.36, 3.9, 23.9], [-5.06, 4.85, 24.38], [-5.07, 2.93, 25.88], [-3.32, 3.94, 27.36], [-4.96, 4.77, 28.19], [-6.73, 3.89, 6.6], [-6.73, -3.88, 7.03], [-6.73, -5.83, 8.62], [-6.73, 3.89, 10.17], [-6.73, -3.89, 10.63], [-6.73, 3.89, 12.36], [-6.73, -3.89, 12.83], [0.0, 0.0, 14.38], [-6.73, 3.89, 15.94], [-6.73, -3.89, 16.4], [-6.73, 3.89, 18.12], [-6.73, -3.89, 18.59], [0.0, 0.0, 20.14], [-6.73, 3.89, 21.7], [-6.73, -3.89, 22.16], [-6.76, 3.88, 23.92], [-6.74, -3.9, 24.34], [-1.71, 8.72, 26.13], [-6.78, 3.86, 27.76], [-6.86, -3.74, 28.07], [-6.73, -1.94, 6.6], [-1.68, 4.86, 7.03], [-1.68, 2.92, 8.62], [-6.73, -1.94, 10.17], [-1.68, 4.86, 10.63], [-6.73, -1.94, 12.36], [-1.68, 4.86, 12.83], [-1.68, 2.92, 14.38], [-6.73, -1.94, 15.94], [-1.68, 4.86, 16.4], [-6.73, -1.94, 18.12], [-1.68, 4.86, 18.59], [-1.68, 2.92, 20.14], [-6.73, -1.94, 21.7], [-1.68, 4.86, 22.16], [-6.71, -1.95, 23.91], [-1.67, 4.87, 24.3], [-1.65, 2.93, 25.86], [-6.72, -1.92, 27.16], [-1.6, 4.86, 27.79], [-1.68, 6.81, 6.6], [-1.68, -0.97, 7.03], [-3.37, 5.83, 8.62], [-1.68, 6.8, 10.17], [-1.68, -0.97, 10.63], [-1.68, 6.8, 12.36], [-1.68, -0.97, 12.83], [-3.37, 5.83, 14.38], [-1.68, 6.8, 15.94], [-1.68, -0.97, 16.4], [-1.68, 6.8, 18.12], [-1.68, -0.97, 18.59], [-3.37, 5.83, 20.14], [-1.68, 6.8, 21.7], [-1.68, -0.97, 22.16], [-1.69, 6.81, 23.92], [-1.7, -0.99, 24.39], [-3.43, 5.84, 26.01], [-1.64, 6.82, 27.61], [-1.71, -0.99, 28.19], [-3.77, 5.7, 41.4], [-6.06, 4.87, 41.16], [-3.71, 4.05, 40.91], [-2.63, 3.68, 39.36], [-3.97, 5.77, 38.97], [-4.63, -3.79, 38.66], [-5.27, 4.59, 37.19], [-2.9, 3.77, 36.83], [-4.26, 5.87, 36.47], [-3.21, 5.51, 35.02], [-5.57, 4.69, 34.66], [-3.2, 3.87, 34.3], [-4.18, -2.32, 32.83], [-3.5, 5.61, 32.52], [-5.85, 4.79, 32.12], [-4.76, 4.42, 30.59], [-4.37, -2.22, 30.3], [-3.69, 5.69, 30.14], [-4.78, 2.79, 41.4], [-7.07, 1.95, 41.16], [-4.72, 1.14, 40.91], [-3.64, 0.76, 39.36], [-4.98, 2.86, 38.97], [-7.33, 2.04, 38.66], [-6.28, 1.68, 37.19], [-3.91, 0.86, 36.83], [-5.27, 2.96, 36.47], [-4.22, 2.59, 35.02], [-6.58, 1.78, 34.65], [-4.22, 0.96, 34.3], [-6.87, 3.51, 32.82], [-4.51, 2.69, 32.5], [-6.86, 1.88, 32.1], [-5.8, 1.51, 30.55], [-7.08, 3.65, 30.22], [-4.68, 2.73, 30.07], [-5.79, -0.13, 41.4], [-1.35, 4.87, 41.16], [-5.73, -1.78, 40.91], [-4.65, -2.15, 39.36], [-5.99, -0.06, 38.97], [-1.6, 4.95, 38.66], [-7.29, -1.24, 37.19], [-4.92, -2.06, 36.83], [-6.28, 0.04, 36.47], [-5.23, -0.32, 35.02], [-7.59, -1.13, 34.66], [-5.22, -1.95, 34.3], [-7.88, 0.6, 32.82], [-5.53, -0.22, 32.5], [-1.14, 4.8, 32.12], [-6.81, -1.42, 30.64], [-1.42, 6.54, 30.23], [-5.74, -0.18, 30.06], [-1.08, -0.13, 41.4], [-3.37, -0.97, 41.16], [-2.7, 6.97, 40.91], [-1.62, 6.59, 39.36], [-1.28, -0.06, 38.97], [-3.62, -0.88, 38.66], [-2.58, -1.24, 37.19], [-1.9, 6.69, 36.83], [-1.57, 0.04, 36.47], [-0.51, -0.32, 35.02], [-2.88, -1.14, 34.67], [-2.19, 6.79, 34.3], [-3.17, 0.6, 32.84], [-0.8, -0.22, 32.53], [-3.15, -1.04, 32.14], [-2.04, -1.41, 30.67], [-3.37, 0.65, 30.31], [-1.02, -0.12, 30.16], [-6.8, -3.04, 41.4], [-2.36, 1.95, 41.16], [-6.74, -4.7, 40.91], [-7.34, 3.68, 39.36], [-7.0, -2.97, 38.97], [-2.61, 2.04, 38.66], [-1.57, 1.68, 37.19], [-5.93, -4.97, 36.83], [-7.29, -2.87, 36.47], [-6.24, -3.24, 35.02], [-1.87, 1.78, 34.67], [-6.23, -4.87, 34.3], [-2.17, 3.52, 32.83], [-6.53, -3.13, 32.52], [-2.14, 1.88, 32.15], [-1.05, 1.5, 30.71], [-2.43, 3.59, 30.28], [-6.77, -3.07, 30.14]], "relaxed_positions_A": [[-3.37, -1.94, 6.6], [-5.05, -0.97, 7.03], [-5.05, -2.91, 8.62], [-3.37, -1.94, 10.17], [-5.05, -0.97, 10.63], [-3.37, -1.94, 12.36], [-5.05, -0.97, 12.83], [-5.05, -2.92, 14.38], [-3.37, -1.94, 15.94], [-5.05, -0.97, 16.4], [-3.37, -1.94, 18.12], [-5.05, -0.97, 18.59], [-5.05, -2.92, 20.14], [-3.37, -1.94, 21.7], [-5.05, -0.97, 22.16], [-3.38, -1.94, 23.9], [-5.04, -0.97, 24.31], [-5.08, -2.86, 25.98], [-3.48, -1.92, 27.84], [-5.2, -0.81, 27.95], [-5.05, 0.98, 6.6], [-6.73, 1.95, 7.03], [-6.73, 0.0, 8.62], [-5.05, 0.97, 10.17], [-6.73, 1.94, 10.63], [-5.05, 0.97, 12.36], [-6.73, 1.94, 12.83], [-6.73, 0.0, 14.38], [-5.05, 0.97, 15.94], [-6.73, 1.94, 16.4], [-5.05, 0.97, 18.12], [-6.73, 1.94, 18.59], [-6.73, 0.0, 20.14], [-5.05, 0.97, 21.7], [-6.73, 1.94, 22.16], [-5.03, 0.98, 23.88], [-6.73, 1.95, 24.34], [-6.67, 0.0, 25.8], [-5.03, 1.02, 27.16], [-6.62, 1.87, 27.95], [-1.68, 0.98, 6.6], [-3.37, 1.95, 7.03], [-3.37, 0.0, 8.62], [-1.68, 0.97, 10.17], [-3.37, 1.94, 10.63], [-1.68, 0.97, 12.36], [-3.37, 1.94, 12.83], [-3.37, 0.0, 14.38], [-1.68, 0.97, 15.94], [-3.37, 1.94, 16.4], [-1.68, 0.97, 18.12], [-3.37, 1.94, 18.59], [-3.37, 0.0, 20.14], [-1.68, 0.97, 21.7], [-3.37, 1.94, 22.16], [-1.68, 0.97, 23.89], [-3.36, 1.96, 24.31], [-3.36, 0.07, 25.94], [-1.76, 1.02, 27.45], [-3.46, 2.05, 27.84], [-3.37, 3.89, 6.6], [-5.05, 4.86, 7.03], [-5.05, 2.92, 8.62], [-3.37, 3.89, 10.17], [-5.05, 4.86, 10.63], [-3.37, 3.89, 12.36], [-5.05, 4.86, 12.83], [-5.05, 2.92, 14.38], [-3.37, 3.89, 15.94], [-5.05, 4.86, 16.4], [-3.37, 3.89, 18.12], [-5.05, 4.86, 18.59], [-5.05, 2.92, 20.14], [-3.37, 3.89, 21.7], [-5.05, 4.86, 22.16], [-3.36, 3.9, 23.88], [-5.06, 4.86, 24.39], [-5.03, 2.92, 25.83], [-3.33, 3.95, 27.35], [-4.95, 4.81, 28.14], [-6.73, 3.89, 6.6], [-6.73, -3.88, 7.03], [-6.73, -5.83, 8.62], [-6.73, 3.89, 10.17], [-6.73, -3.89, 10.63], [-6.73, 3.89, 12.36], [-6.73, -3.89, 12.83], [0.0, 0.0, 14.38], [-6.73, 3.89, 15.94], [-6.73, -3.89, 16.4], [-6.73, 3.89, 18.12], [-6.73, -3.89, 18.59], [0.0, 0.0, 20.14], [-6.73, 3.89, 21.7], [-6.73, -3.89, 22.16], [-6.75, 3.89, 23.9], [-6.74, -3.9, 24.36], [-1.75, 8.75, 26.02], [-6.77, 3.88, 27.85], [-6.83, -3.7, 28.07], [-6.73, -1.94, 6.6], [-1.68, 4.86, 7.03], [-1.68, 2.92, 8.62], [-6.73, -1.94, 10.17], [-1.68, 4.86, 10.63], [-6.73, -1.94, 12.36], [-1.68, 4.86, 12.83], [-1.68, 2.92, 14.38], [-6.73, -1.94, 15.94], [-1.68, 4.86, 16.4], [-6.73, -1.94, 18.12], [-1.68, 4.86, 18.59], [-1.68, 2.92, 20.14], [-6.73, -1.94, 21.7], [-1.68, 4.86, 22.16], [-6.73, -1.95, 23.89], [-1.68, 4.87, 24.31], [-1.65, 2.93, 25.86], [-6.73, -1.89, 27.16], [-1.62, 4.86, 27.79], [-1.68, 6.81, 6.6], [-1.68, -0.97, 7.03], [-3.37, 5.83, 8.62], [-1.68, 6.8, 10.17], [-1.68, -0.97, 10.63], [-1.68, 6.8, 12.36], [-1.68, -0.97, 12.83], [-3.37, 5.83, 14.38], [-1.68, 6.8, 15.94], [-1.68, -0.97, 16.4], [-1.68, 6.8, 18.12], [-1.68, -0.97, 18.59], [-3.37, 5.83, 20.14], [-1.68, 6.8, 21.7], [-1.68, -0.97, 22.16], [-1.69, 6.81, 23.89], [-1.69, -0.98, 24.4], [-3.38, 5.83, 25.93], [-1.66, 6.82, 27.61], [-1.67, -0.91, 28.17], [-3.79, 5.68, 41.49], [-6.08, 4.84, 41.24], [-3.72, 4.03, 41.0], [-2.65, 3.65, 39.45], [-3.98, 5.75, 39.06], [-4.65, -3.82, 38.75], [-5.29, 4.57, 37.27], [-2.92, 3.75, 36.91], [-4.27, 5.85, 36.56], [-3.22, 5.48, 35.1], [-5.58, 4.66, 34.74], [-3.2, 3.84, 34.39], [-4.17, -2.35, 32.89], [-3.49, 5.57, 32.61], [-5.84, 4.76, 32.17], [-4.73, 4.38, 30.7], [-4.38, -2.24, 30.3], [-3.68, 5.65, 30.21], [-4.8, 2.76, 41.49], [-7.09, 1.92, 41.24], [-4.73, 1.11, 41.0], [-3.66, 0.74, 39.45], [-4.99, 2.83, 39.06], [-7.34, 2.01, 38.75], [-6.3, 1.65, 37.27], [-3.93, 0.83, 36.91], [-5.28, 2.93, 36.56], [-4.23, 2.57, 35.1], [-6.59, 1.75, 34.73], [-4.22, 0.93, 34.38], [-6.86, 3.48, 32.89], [-4.5, 2.66, 32.57], [-6.86, 1.85, 32.16], [-5.78, 1.47, 30.65], [-7.1, 3.63, 30.22], [-4.67, 2.7, 30.14], [-5.81, -0.15, 41.49], [-1.36, 4.84, 41.24], [-5.74, -1.81, 41.0], [-4.67, -2.18, 39.45], [-6.0, -0.08, 39.06], [-1.62, 4.93, 38.75], [-7.31, -1.26, 37.27], [-4.94, -2.08, 36.91], [-6.29, 0.02, 36.56], [-5.24, -0.35, 35.1], [-7.6, -1.16, 34.73], [-5.22, -1.98, 34.38], [-7.88, 0.57, 32.89], [-5.52, -0.25, 32.56], [-1.13, 4.77, 32.19], [-6.8, -1.44, 30.74], [-1.42, 6.52, 30.27], [-5.74, -0.2, 30.12], [-1.1, -0.15, 41.49], [-3.38, -0.99, 41.24], [-2.71, 6.94, 41.0], [-1.64, 6.57, 39.45], [-1.29, -0.08, 39.06], [-3.64, -0.9, 38.75], [-2.6, -1.26, 37.27], [-1.91, 6.66, 36.91], [-1.58, 0.02, 36.56], [-0.53, -0.35, 35.1], [-2.89, -1.16, 34.75], [-2.19, 6.76, 34.39], [-3.17, 0.57, 32.9], [-0.79, -0.26, 32.61], [-3.15, -1.08, 32.19], [-2.03, -1.46, 30.8], [-3.38, 0.62, 30.33], [-1.01, -0.16, 30.24], [-6.82, -3.07, 41.49], [-2.37, 1.92, 41.24], [-6.75, -4.72, 41.0], [-7.36, 3.65, 39.45], [-7.01, -3.0, 39.06], [-2.63, 2.01, 38.75], [-1.59, 1.65, 37.27], [-5.95, -5.0, 36.91], [-7.3, -2.9, 36.56], [-6.25, -3.26, 35.1], [-1.88, 1.75, 34.74], [-6.23, -4.9, 34.38], [-2.16, 3.48, 32.9], [-6.52, -3.17, 32.58], [-2.14, 1.84, 32.21], [-1.04, 1.47, 30.81], [-2.42, 3.55, 30.3], [-6.77, -3.09, 30.2]], "largest_force_eV_per_A": 0.06}, "run_times": ["structure search with the learned potential PET-MAD and D3 (230 atoms): 321 s on 16 vCPUs (Intel Xeon).", "r²SCAN+rVV10 potentials and edges of a bulk crystal in our DFT code (5 atoms): 4 s on 16 vCPUs (AMD EPYC).", "HSE06 band edges of a bulk crystal in our DFT code (5 atoms): 6 s on 16 vCPUs (AMD EPYC).", "r²SCAN+rVV10 relaxation of a slab in our DFT code, 3 runs (90 to 230 atoms): 77 to 275 s each on 16 vCPUs (AMD EPYC).", "r²SCAN+rVV10 single point of a slab in our DFT code, 3 runs (90 to 230 atoms): 83 to 351 s each on 16 vCPUs (AMD EPYC, Intel Xeon)."]}